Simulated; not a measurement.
{"formula": "RaSr2S3", "space_group": "P-3m1", "property": "effective masses", "method": {"name": "r²SCAN+rVV10 without spin–orbit coupling or phonons, as the bare bands' conductivity masses, averaged over each edge's carriers at 300 K", "program": "The DFT code and BoltzTraP2 26.3.1", "known_error": "In our tests against HSE06 with spin–orbit coupling, r²SCAN's mean masses were 8% off for the electrons of 12 semiconductors and 13% off for the holes of nine, which were mostly too light."}, "notes": ["A carrier's mass is the harmonic mean over directions.", "The distance to the next band is the least at one k-point, among the states within 0.1 eV of the edge.", "Spin–orbit coupling on its heavy atoms can change the masses markedly.", "The remaining notes are on the crystal's structure and ground state.", "Nearly all the compounds of Ra from which the hull is built are copies of like elements' compounds, so a missing competing phase is likelier than usual.", "The gap in r²SCAN+rVV10 is typically 20 to 30% too narrow, by our tests."], "values": {"electron_mass_mₑ": 0.45, "electron_masses_by_direction_mₑ": {"in the ab plane": 0.44, "along c": 0.46}, "electron_density_of_states_mass_mₑ": 1.1, "effective_density_of_conduction_states_at_300_K_per_cm3": 2.8e+19, "conduction_bottom_at": "M", "distance_to_the_next_conduction_band_eV": 1.59, "hole_mass_mₑ": 1.0, "hole_masses_by_direction_mₑ": {"in the ab plane": 1.0, "along c": 1.0}, "hole_density_of_states_mass_mₑ": 1.4, "effective_density_of_valence_states_at_300_K_per_cm3": 3.9e+19, "valence_top_at": "Γ", "distance_to_the_next_valence_band_eV": 0.0}, "structure": {"cell": {"a": 4.375, "c": 10.809}, "sites": [["Ra", "1a", 0, 0, 0], ["Sr", "2d", "1/3", "2/3", 0.343], ["S", "1b", 0, 0, 0.5], ["S", "2d", "1/3", "2/3", 0.8136]], "relaxed_in": "r²SCAN+rVV10", "starting_structure": "a guess, made by putting other elements into another crystal's structure, with its cell estimated from like compounds, by learned potentials and a fit to DFT's volumes"}, "ground_state": {"method": "r²SCAN+rVV10", "program": "dft", "energy_above_hull_meV_per_atom": 25, "magnetic_order": "none"}, "run_times": {"this_property": ["r²SCAN+rVV10 single point with band energies, 2 runs (6 atoms, 81 k-points): 11 s (bands at 46 k-points) and 12 s (bands at 50 k-points) on 4 vCPUs (Intel Xeon).", "r²SCAN+rVV10 single point with band energies, 4 runs (6 atoms, 81 k-points): from 10 s (bands at 255 k-points) to 20 s (bands at 320 k-points) on 16 vCPUs (Intel Xeon), summing to 53 s.", "BoltzTraP2, band interpolation and Boltzmann transport (6 atoms, 5 bands, 521 irreducible k-points): 28 s on 4 vCPUs (AMD EPYC).", "Together these used 18 vCPU-minutes."]}}